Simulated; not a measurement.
{"series": "Thermal ALD on CoSi(100) from Co(CH2CHCH2)(CO)3", "what_changes": "the co-reactant", "about": "These values are gathered from the members' own records, and the series may have further members that aren't given here. A pair of members is compared in the methods that have both. The methods disagree on it if two put it in opposite orders, each by more than any stated margin, and it's otherwise too close to tell if one is within that margin. Signs are counted likewise. A percentage is null where the mean size is within the margin. Agreement between methods doesn't show that they're right.", "quantities": [{"quantity": "the lowest temperature at which the film grows, limited or not, in K", "methods_and_checks": ["Our own mean-field simulations of thermal ALD on one face of the film, every 25 °C from 50 to 650 °C, with rate constants from plane-wave DFT: rev-vdW-DF2's structures and vibrations, and each functional's single points. Doses are 10 Pa of the precursor for 2 s and 100 Pa of each co-reactant for 10 s. optB88-vdW is close kin to rev-vdW-DF2, and RPBE has no dispersion, which can give a molecule a false barrier to landing. The model has only the film's own surface and buries free carbon only where a quantity says so, so it can miss the decomposition that ends a real window. It assumes that by-products never return, so that an uphill cycle can run, that a dose of Si or B limits itself, and that just one layer of a compound film can react in a cycle, and mixes freely. It also assumes that H and a co-reactant's own species don't crowd the precursor's, though in DFT's layers they do. Many windows rest on that, so a note gives rev-vdW-DF2's value with shared crowding where it differs. Each cycle has its own list of steps, whose choice can change a carbon-bearing precursor's growth hundreds of times, and decide whether there is any. A full layer can jam, since a step's products need their whole size in it, which can give a false lack of growth. Growth can be very sensitive to those sizes: making one residue 7% smaller cut one cycle's a hundredfold, and giving fragments that differ only in H their own sizes, in place of one, moved some onsets by over 200 K, in several functionals alike. Growth counts as the film's where it's near its composition, the precursor doesn't go on depositing with its residues, and no one foreign solid stays favoured, with over one atom a nm² of its foreign elements on the face, through all the doses (in unlimited growth, the precursor's) of the last cycle, or of most of the last ones where they swing. One usually is after some dose, so a real film may be impure. Growth doesn't count as self-limited where a longer dose of the precursor, or of a co-reactant with Al or Zn, was found to raise the deposit steeply, to several layers. All four functionals put every checked deposition from a halide, a carbonyl or RuO4 too far uphill, by about half of its enthalpy's mean size, so a lack of growth, or etching, may be false even where they agree. This model missed our pass mark against published processes (70% of each outcome right, and temperatures within 50 K, better than guessing their median and 75% in order). So did an earlier version, whose cases guided its changes. It ran at its own doses, on flat faces, and is fitted to no case, but wasn't built blind to any. Growth counted, self-limited or not, at any temperature that the paper tried, unless one foreign solid stayed favoured. The figures are rev-vdW-DF2's. Its new cases are too few for a pass. Of 6 processes that grew the metal, it grew it in 3, but all of those are just old cases with one more dose. In 6 that grew an oxide or a nitride, it grew no metal, but nothing else either. For 7 precursors, its temperatures of decomposition were a mean 219 K from the published ones (42% of the absolute temperature; +162 K with its sign), or 120 K (23%; +40 K) if their carbon can become graphite, against 85 K for guessing their median. Many of the published ones are only upper bounds, and one is disputed. On the old cases, which are no test of the changes, it grew the metal in 19 of the 24 that did (RPBE in 4, and rev-vdW-DF2 in 2 if every adsorbate crowds every other), and wrongly in 3 of the 11 that didn't. It was off by 78 K (16%; +58 K) in 18 lowest reported temperatures of growth, against 47 K for guessing, and by 267 K (50%; +255 K) in 8 of decomposition, or 126 K (24%; +37 K) with graphite, against 86 K. Temperatures outside 50 to 650 °C count as those ends, and without graphite 9 of the 15 precursors didn't decompose below 650 °C. Most of the processes that grew the metal burn the ligands of Ru, Rh or Ir, and none confirms the model's growth from a chloride, or of a silicide or an aluminide. The model also missed our pass mark on published processes for Co, Cu, Ni, Pt, W and four nitrides, with no silicide or aluminide among them. They were listed beforehand, but the model was then changed after runs on closely related cycles, and a few weren't calculated. In rev-vdW-DF2 it grew the metal in 13 of 15 that did (7 if every adsorbate crowds every other, and 4 in RPBE), though two of those were only a Cu precursor's own decomposition. The count stayed at 13 until more of nitrogen's steps were added, which made it 14, but that came after these results had been seen, so the gain is no test. It grew the metal in just 2 of 12 more that had been set aside as poorer tests. It grew a conducting nitride in 2 of 10 that did, and only from 450 °C. Of 28 that gave an oxide, another nitride or nothing, it wrongly grew the conductor in 11 (4 with that crowding), and nothing in 14. With O₂ or O₃ as the only co-reactant, all 12 processes of Co, Cu, Ni and W really gave oxides, but it gave the metal in 7. It was off by a mean 122 K (23% of the absolute temperature; +89 K with its sign) in 11 lowest reported temperatures of growth, most of all on the nitrides, against 79 K for guessing their median. In 11 temperatures of decomposition, many only bounds and none on Cu or Ni, it was off by 264 K (51%; +264 K), or 135 K (26%; +84 K) with graphite, against 66 K. Those figures count as 650 °C the 2 that didn't grow below that, and the 7 that didn't decompose (1 with graphite)."], "members": [{"member": "Si2Cl6 and then H2", "note": "None up to 923 K in rev-vdW-DF2 and optB88-vdW. At 375 °C in r²SCAN+rVV10; 275 °C in RPBE the deposit's ratio of Si to Co is over an eighth off 1, so some or all of it is another silicide or the metal, though it counts as CoSi. Any metal from the precursor by itself grows at this compound face's rates, though it would soon cover the face, so such growth may be false. The precursor's carbon has no sink in the model's main runs, so any that stays shuts the face, and limits the growth by assumption. A lack of deposition by the precursor alone, or a window's upper end, is therefore no sign that it's stable. In the other limit, if its carbon can also become graphite with no barrier, which may be too easy, the precursor alone first goes on depositing at 200 °C in rev-vdW-DF2. Only bare C atoms and chains become graphite, so any other fragments can jam the face, and delay that by over 100 K. Growth counts as self-limited at 375 to 425 °C in RPBE, though it's unlimited at a lower temperature. Only thresholds tell the two apart, so it may still rise in step with the dose.", "r²SCAN+rVV10": 648.0, "RPBE": 548.0}, {"member": "Si2H6", "note": "None up to 923 K in rev-vdW-DF2, r²SCAN+rVV10, optB88-vdW and RPBE. Any metal from the precursor by itself grows at this compound face's rates, though it would soon cover the face, so such growth may be false. The precursor's carbon has no sink in the model's main runs, so any that stays shuts the face, and limits the growth by assumption. A lack of deposition by the precursor alone, or a window's upper end, is therefore no sign that it's stable. In the other limit, if its carbon can also become graphite with no barrier, which may be too easy, the precursor alone first goes on depositing at 200 °C in rev-vdW-DF2. Only bare C atoms and chains become graphite, so any other fragments can jam the face, and delay that by over 100 K. Growth counts as self-limited at 375 to 525 °C in RPBE, though it's unlimited at a lower temperature. Only thresholds tell the two apart, so it may still rise in step with the dose. "}, {"member": "Si3H8", "note": "None up to 923 K in rev-vdW-DF2, r²SCAN+rVV10, optB88-vdW and RPBE. Any metal from the precursor by itself grows at this compound face's rates, though it would soon cover the face, so such growth may be false. The precursor's carbon has no sink in the model's main runs, so any that stays shuts the face, and limits the growth by assumption. A lack of deposition by the precursor alone, or a window's upper end, is therefore no sign that it's stable. In the other limit, if its carbon can also become graphite with no barrier, which may be too easy, the precursor alone first goes on depositing at 200 °C in rev-vdW-DF2. Only bare C atoms and chains become graphite, so any other fragments can jam the face, and delay that by over 100 K. Growth counts as self-limited at 375 to 525 °C in RPBE, though it's unlimited at a lower temperature. Only thresholds tell the two apart, so it may still rise in step with the dose. "}, {"member": "SiCl4 and then H2", "note": "None up to 923 K in rev-vdW-DF2, optB88-vdW and RPBE. At 525 °C in r²SCAN+rVV10 the deposit's ratio of Si to Co is over an eighth off 1, so some or all of it is another silicide or the metal, though it counts as CoSi. Any metal from the precursor by itself grows at this compound face's rates, though it would soon cover the face, so such growth may be false. The precursor's carbon has no sink in the model's main runs, so any that stays shuts the face, and limits the growth by assumption. A lack of deposition by the precursor alone, or a window's upper end, is therefore no sign that it's stable. In the other limit, if its carbon can also become graphite with no barrier, which may be too easy, the precursor alone first goes on depositing at 200 °C in rev-vdW-DF2. Only bare C atoms and chains become graphite, so any other fragments can jam the face, and delay that by over 100 K. Growth counts as self-limited at 375 to 650 °C in RPBE, though it's unlimited at a lower temperature. Only thresholds tell the two apart, so it may still rise in step with the dose.", "r²SCAN+rVV10": 798.0}, {"member": "SiH2Cl2", "note": "None up to 923 K in rev-vdW-DF2, r²SCAN+rVV10, optB88-vdW and RPBE. Any metal from the precursor by itself grows at this compound face's rates, though it would soon cover the face, so such growth may be false. The precursor's carbon has no sink in the model's main runs, so any that stays shuts the face, and limits the growth by assumption. A lack of deposition by the precursor alone, or a window's upper end, is therefore no sign that it's stable. In the other limit, if its carbon can also become graphite with no barrier, which may be too easy, the precursor alone first goes on depositing at 200 °C in rev-vdW-DF2. Only bare C atoms and chains become graphite, so any other fragments can jam the face, and delay that by over 100 K. Growth counts as self-limited at 375 to 650 °C in RPBE, though it's unlimited at a lower temperature. Only thresholds tell the two apart, so it may still rise in step with the dose. In rev-vdW-DF2 at 325 to 400 °C a dose converts or removes nearly all of the main solid in the one layer within reach, so with a deeper reach it might go on."}, {"member": "SiH2I2", "note": "None up to 923 K in rev-vdW-DF2, r²SCAN+rVV10, optB88-vdW and RPBE. Any metal from the precursor by itself grows at this compound face's rates, though it would soon cover the face, so such growth may be false. The precursor's carbon has no sink in the model's main runs, so any that stays shuts the face, and limits the growth by assumption. A lack of deposition by the precursor alone, or a window's upper end, is therefore no sign that it's stable. In the other limit, if its carbon can also become graphite with no barrier, which may be too easy, the precursor alone first goes on depositing at 200 °C in rev-vdW-DF2. Only bare C atoms and chains become graphite, so any other fragments can jam the face, and delay that by over 100 K. Growth counts as self-limited at 375 to 650 °C in RPBE, though it's unlimited at a lower temperature. Only thresholds tell the two apart, so it may still rise in step with the dose."}, {"member": "SiH3CH3", "note": "None up to 923 K in rev-vdW-DF2, r²SCAN+rVV10, optB88-vdW and RPBE. Any metal from the precursor by itself grows at this compound face's rates, though it would soon cover the face, so such growth may be false. The precursor's carbon has no sink in the model's main runs, so any that stays shuts the face, and limits the growth by assumption. A lack of deposition by the precursor alone, or a window's upper end, is therefore no sign that it's stable. In the other limit, if its carbon can also become graphite with no barrier, which may be too easy, the precursor alone first goes on depositing at 200 °C in rev-vdW-DF2. Only bare C atoms and chains become graphite, so any other fragments can jam the face, and delay that by over 100 K. Growth counts as self-limited at 375 to 500 °C in RPBE, though it's unlimited at a lower temperature. Only thresholds tell the two apart, so it may still rise in step with the dose. "}, {"member": "SiH3Cl", "note": "None up to 923 K in rev-vdW-DF2, r²SCAN+rVV10, optB88-vdW and RPBE. The cycles already deposit from 448 K in rev-vdW-DF2 (solid C), and only the favouring of that solid keeps this from counting. How much of it would form wasn't calculated. Any metal from the precursor by itself grows at this compound face's rates, though it would soon cover the face, so such growth may be false. At 250 °C in rev-vdW-DF2 the deposit rises in step with the precursor's dose, though the precursor alone deposits almost nothing. That run has only the shared steps, and may crowd the precursor's own O, N or Si differently, so either result may be false. The precursor's carbon has no sink in the model's main runs, so any that stays shuts the face, and limits the growth by assumption. A lack of deposition by the precursor alone, or a window's upper end, is therefore no sign that it's stable. In the other limit, if its carbon can also become graphite with no barrier, which may be too easy, the precursor alone first goes on depositing at 200 °C in rev-vdW-DF2. Only bare C atoms and chains become graphite, so any other fragments can jam the face, and delay that by over 100 K. Growth counts as self-limited at 375 to 650 °C in RPBE, though it's unlimited at a lower temperature. Only thresholds tell the two apart, so it may still rise in step with the dose."}, {"member": "SiH3N(CH3)2", "note": "None up to 923 K in rev-vdW-DF2, r²SCAN+rVV10, optB88-vdW and RPBE. Any metal from the precursor by itself grows at this compound face's rates, though it would soon cover the face, so such growth may be false. At 250 °C in rev-vdW-DF2 the deposit rises in step with the precursor's dose, though the precursor alone deposits almost nothing. That run has only the shared steps, and may crowd the precursor's own O, N or Si differently, so either result may be false. The precursor's carbon has no sink in the model's main runs, so any that stays shuts the face, and limits the growth by assumption. A lack of deposition by the precursor alone, or a window's upper end, is therefore no sign that it's stable. In the other limit, if its carbon can also become graphite with no barrier, which may be too easy, the precursor alone first goes on depositing at 200 °C in rev-vdW-DF2. Only bare C atoms and chains become graphite, so any other fragments can jam the face, and delay that by over 100 K. Growth counts as self-limited at 375 to 575 °C in RPBE, though it's unlimited at a lower temperature. Only thresholds tell the two apart, so it may still rise in step with the dose. At 175 °C in r²SCAN+rVV10 the cycles don't settle, but swing, and their mean is given. Such swings need the model's uniform layer, and may not be real."}, {"member": "SiH4", "note": "None up to 923 K in rev-vdW-DF2, r²SCAN+rVV10, optB88-vdW and RPBE. Any metal from the precursor by itself grows at this compound face's rates, though it would soon cover the face, so such growth may be false. At 250 °C in rev-vdW-DF2 the deposit rises in step with the precursor's dose, though the precursor alone deposits almost nothing. That run has only the shared steps, and may crowd the precursor's own O, N or Si differently, so either result may be false. The precursor's carbon has no sink in the model's main runs, so any that stays shuts the face, and limits the growth by assumption. A lack of deposition by the precursor alone, or a window's upper end, is therefore no sign that it's stable. In the other limit, if its carbon can also become graphite with no barrier, which may be too easy, the precursor alone first goes on depositing at 200 °C in rev-vdW-DF2. Only bare C atoms and chains become graphite, so any other fragments can jam the face, and delay that by over 100 K. Growth counts as self-limited at 375 to 575 °C in RPBE, though it's unlimited at a lower temperature. Only thresholds tell the two apart, so it may still rise in step with the dose. "}, {"member": "SiH4 and then H2", "note": "None up to 923 K in rev-vdW-DF2, r²SCAN+rVV10, optB88-vdW and RPBE. Any metal from the precursor by itself grows at this compound face's rates, though it would soon cover the face, so such growth may be false. The precursor's carbon has no sink in the model's main runs, so any that stays shuts the face, and limits the growth by assumption. A lack of deposition by the precursor alone, or a window's upper end, is therefore no sign that it's stable. In the other limit, if its carbon can also become graphite with no barrier, which may be too easy, the precursor alone first goes on depositing at 200 °C in rev-vdW-DF2. Only bare C atoms and chains become graphite, so any other fragments can jam the face, and delay that by over 100 K. Growth counts as self-limited at 375 to 650 °C in RPBE, though it's unlimited at a lower temperature. Only thresholds tell the two apart, so it may still rise in step with the dose. In rev-vdW-DF2 at 325 to 400 °C a dose converts or removes nearly all of the main solid in the one layer within reach, so with a deeper reach it might go on."}, {"member": "SiHCl3 and then H2", "note": "None up to 923 K in optB88-vdW. With shared crowding, none. The cycles already deposit from 373 K in rev-vdW-DF2 (solid SiO2), and only the favouring of that solid keeps this from counting. How much of it would form wasn't calculated. At 275 °C rev-vdW-DF2 favours solid C after Co(CH2CHCH2)(CO)3, by 1.00 eV an atom; and C after SiHCl3, by 1.07 eV an atom. The model keeps such atoms on top, for another dose to remove, so a real film may be less pure, or that solid. At 300 °C in RPBE the deposit's ratio of Si to Co is over an eighth off 1, so some or all of it is another silicide or the metal, though it counts as CoSi. Any metal from the precursor by itself grows at this compound face's rates, though it would soon cover the face, so such growth may be false. The precursor's carbon has no sink in the model's main runs, so any that stays shuts the face, and limits the growth by assumption. A lack of deposition by the precursor alone, or a window's upper end, is therefore no sign that it's stable. In the other limit, if its carbon can also become graphite with no barrier, which may be too easy, the precursor alone first goes on depositing at 200 °C in rev-vdW-DF2. Only bare C atoms and chains become graphite, so any other fragments can jam the face, and delay that by over 100 K. Up to 400 °C the film is etched as CoCl2 in only some functionals (350 to 400 °C in RPBE), so that may be their error. Whether the film grows up to 400 °C in rev-vdW-DF2 is reversed if a metal atom can join or leave the film with one halogen, as at a kink. In rev-vdW-DF2 at 275 to 325 °C a dose converts or removes nearly all of the main solid in the one layer within reach, so with a deeper reach it might go on.", "rev-vdW-DF2": 473.0, "r²SCAN+rVV10": 523.0, "RPBE": 473.0}], "agreement": {"margin": 25.0, "all methods but RPBE": {"on_each_member's_sign": {"agree": 1, "disagree": 0}, "on_each_pair's_order": {"agree": 0, "disagree": 0}}, "all methods": {"on_each_member's_sign": {"agree": 2, "disagree": 0}, "on_each_pair's_order": {"agree": 1, "disagree": 0}}, "RPBE against r²SCAN+rVV10": {"on_each_member's_sign": {"agree": 2, "disagree": 0}, "on_each_pair's_order": {"agree": 1, "disagree": 0}, "mean_difference": -75.0, "mean_absolute_difference_as_percent_of_the_mean_size": 12.8, "mean_absolute_difference_in_changes_between_members_as_percent_of_their_mean_size": 40.0}}}, {"quantity": "the width of the film's window of self-limited growth up to 400 °C, in K (25 for each temperature in it)", "methods_and_checks": ["Our own mean-field simulations of thermal ALD on one face of the film, every 25 °C from 50 to 650 °C, with rate constants from plane-wave DFT: rev-vdW-DF2's structures and vibrations, and each functional's single points. Doses are 10 Pa of the precursor for 2 s and 100 Pa of each co-reactant for 10 s. optB88-vdW is close kin to rev-vdW-DF2, and RPBE has no dispersion, which can give a molecule a false barrier to landing. The model has only the film's own surface and buries free carbon only where a quantity says so, so it can miss the decomposition that ends a real window. It assumes that by-products never return, so that an uphill cycle can run, that a dose of Si or B limits itself, and that just one layer of a compound film can react in a cycle, and mixes freely. It also assumes that H and a co-reactant's own species don't crowd the precursor's, though in DFT's layers they do. Many windows rest on that, so a note gives rev-vdW-DF2's value with shared crowding where it differs. Each cycle has its own list of steps, whose choice can change a carbon-bearing precursor's growth hundreds of times, and decide whether there is any. A full layer can jam, since a step's products need their whole size in it, which can give a false lack of growth. Growth can be very sensitive to those sizes: making one residue 7% smaller cut one cycle's a hundredfold, and giving fragments that differ only in H their own sizes, in place of one, moved some onsets by over 200 K, in several functionals alike. Growth counts as the film's where it's near its composition, the precursor doesn't go on depositing with its residues, and no one foreign solid stays favoured, with over one atom a nm² of its foreign elements on the face, through all the doses (in unlimited growth, the precursor's) of the last cycle, or of most of the last ones where they swing. One usually is after some dose, so a real film may be impure. Growth doesn't count as self-limited where a longer dose of the precursor, or of a co-reactant with Al or Zn, was found to raise the deposit steeply, to several layers. All four functionals put every checked deposition from a halide, a carbonyl or RuO4 too far uphill, by about half of its enthalpy's mean size, so a lack of growth, or etching, may be false even where they agree. This model missed our pass mark against published processes (70% of each outcome right, and temperatures within 50 K, better than guessing their median and 75% in order). So did an earlier version, whose cases guided its changes. It ran at its own doses, on flat faces, and is fitted to no case, but wasn't built blind to any. Growth counted, self-limited or not, at any temperature that the paper tried, unless one foreign solid stayed favoured. The figures are rev-vdW-DF2's. Its new cases are too few for a pass. Of 6 processes that grew the metal, it grew it in 3, but all of those are just old cases with one more dose. In 6 that grew an oxide or a nitride, it grew no metal, but nothing else either. For 7 precursors, its temperatures of decomposition were a mean 219 K from the published ones (42% of the absolute temperature; +162 K with its sign), or 120 K (23%; +40 K) if their carbon can become graphite, against 85 K for guessing their median. Many of the published ones are only upper bounds, and one is disputed. On the old cases, which are no test of the changes, it grew the metal in 19 of the 24 that did (RPBE in 4, and rev-vdW-DF2 in 2 if every adsorbate crowds every other), and wrongly in 3 of the 11 that didn't. It was off by 78 K (16%; +58 K) in 18 lowest reported temperatures of growth, against 47 K for guessing, and by 267 K (50%; +255 K) in 8 of decomposition, or 126 K (24%; +37 K) with graphite, against 86 K. Temperatures outside 50 to 650 °C count as those ends, and without graphite 9 of the 15 precursors didn't decompose below 650 °C. Most of the processes that grew the metal burn the ligands of Ru, Rh or Ir, and none confirms the model's growth from a chloride, or of a silicide or an aluminide. The model also missed our pass mark on published processes for Co, Cu, Ni, Pt, W and four nitrides, with no silicide or aluminide among them. They were listed beforehand, but the model was then changed after runs on closely related cycles, and a few weren't calculated. In rev-vdW-DF2 it grew the metal in 13 of 15 that did (7 if every adsorbate crowds every other, and 4 in RPBE), though two of those were only a Cu precursor's own decomposition. The count stayed at 13 until more of nitrogen's steps were added, which made it 14, but that came after these results had been seen, so the gain is no test. It grew the metal in just 2 of 12 more that had been set aside as poorer tests. It grew a conducting nitride in 2 of 10 that did, and only from 450 °C. Of 28 that gave an oxide, another nitride or nothing, it wrongly grew the conductor in 11 (4 with that crowding), and nothing in 14. With O₂ or O₃ as the only co-reactant, all 12 processes of Co, Cu, Ni and W really gave oxides, but it gave the metal in 7. It was off by a mean 122 K (23% of the absolute temperature; +89 K with its sign) in 11 lowest reported temperatures of growth, most of all on the nitrides, against 79 K for guessing their median. In 11 temperatures of decomposition, many only bounds and none on Cu or Ni, it was off by 264 K (51%; +264 K), or 135 K (26%; +84 K) with graphite, against 66 K. Those figures count as 650 °C the 2 that didn't grow below that, and the 7 that didn't decompose (1 with graphite)."], "members": [{"member": "Si2Cl6 and then H2", "note": "At 375 °C in r²SCAN+rVV10; 275 °C in RPBE the deposit's ratio of Si to Co is over an eighth off 1, so some or all of it is another silicide or the metal, though it counts as CoSi. Any metal from the precursor by itself grows at this compound face's rates, though it would soon cover the face, so such growth may be false. The precursor's carbon has no sink in the model's main runs, so any that stays shuts the face, and limits the growth by assumption. A lack of deposition by the precursor alone, or a window's upper end, is therefore no sign that it's stable. In the other limit, if its carbon can also become graphite with no barrier, which may be too easy, the precursor alone first goes on depositing at 200 °C in rev-vdW-DF2. Only bare C atoms and chains become graphite, so any other fragments can jam the face, and delay that by over 100 K. Growth counts as self-limited at 375 to 425 °C in RPBE, though it's unlimited at a lower temperature. Only thresholds tell the two apart, so it may still rise in step with the dose.", "rev-vdW-DF2": 0.0, "r²SCAN+rVV10": 50.0, "optB88-vdW": 0.0, "RPBE": 50.0}, {"member": "Si2H6", "note": "Any metal from the precursor by itself grows at this compound face's rates, though it would soon cover the face, so such growth may be false. The precursor's carbon has no sink in the model's main runs, so any that stays shuts the face, and limits the growth by assumption. A lack of deposition by the precursor alone, or a window's upper end, is therefore no sign that it's stable. In the other limit, if its carbon can also become graphite with no barrier, which may be too easy, the precursor alone first goes on depositing at 200 °C in rev-vdW-DF2. Only bare C atoms and chains become graphite, so any other fragments can jam the face, and delay that by over 100 K. Growth counts as self-limited at 375 to 525 °C in RPBE, though it's unlimited at a lower temperature. Only thresholds tell the two apart, so it may still rise in step with the dose. ", "rev-vdW-DF2": 0.0, "r²SCAN+rVV10": 0.0, "optB88-vdW": 0.0, "RPBE": 0.0}, {"member": "Si3H8", "note": "Any metal from the precursor by itself grows at this compound face's rates, though it would soon cover the face, so such growth may be false. The precursor's carbon has no sink in the model's main runs, so any that stays shuts the face, and limits the growth by assumption. A lack of deposition by the precursor alone, or a window's upper end, is therefore no sign that it's stable. In the other limit, if its carbon can also become graphite with no barrier, which may be too easy, the precursor alone first goes on depositing at 200 °C in rev-vdW-DF2. Only bare C atoms and chains become graphite, so any other fragments can jam the face, and delay that by over 100 K. Growth counts as self-limited at 375 to 525 °C in RPBE, though it's unlimited at a lower temperature. Only thresholds tell the two apart, so it may still rise in step with the dose. ", "rev-vdW-DF2": 0.0, "r²SCAN+rVV10": 0.0, "optB88-vdW": 0.0, "RPBE": 0.0}, {"member": "SiCl4 and then H2", "note": "At 525 °C in r²SCAN+rVV10 the deposit's ratio of Si to Co is over an eighth off 1, so some or all of it is another silicide or the metal, though it counts as CoSi. Any metal from the precursor by itself grows at this compound face's rates, though it would soon cover the face, so such growth may be false. The precursor's carbon has no sink in the model's main runs, so any that stays shuts the face, and limits the growth by assumption. A lack of deposition by the precursor alone, or a window's upper end, is therefore no sign that it's stable. In the other limit, if its carbon can also become graphite with no barrier, which may be too easy, the precursor alone first goes on depositing at 200 °C in rev-vdW-DF2. Only bare C atoms and chains become graphite, so any other fragments can jam the face, and delay that by over 100 K. Growth counts as self-limited at 375 to 650 °C in RPBE, though it's unlimited at a lower temperature. Only thresholds tell the two apart, so it may still rise in step with the dose.", "rev-vdW-DF2": 0.0, "r²SCAN+rVV10": 0.0, "optB88-vdW": 0.0, "RPBE": 0.0}, {"member": "SiH2Cl2", "note": "Any metal from the precursor by itself grows at this compound face's rates, though it would soon cover the face, so such growth may be false. The precursor's carbon has no sink in the model's main runs, so any that stays shuts the face, and limits the growth by assumption. A lack of deposition by the precursor alone, or a window's upper end, is therefore no sign that it's stable. In the other limit, if its carbon can also become graphite with no barrier, which may be too easy, the precursor alone first goes on depositing at 200 °C in rev-vdW-DF2. Only bare C atoms and chains become graphite, so any other fragments can jam the face, and delay that by over 100 K. Growth counts as self-limited at 375 to 650 °C in RPBE, though it's unlimited at a lower temperature. Only thresholds tell the two apart, so it may still rise in step with the dose. In rev-vdW-DF2 at 325 to 400 °C a dose converts or removes nearly all of the main solid in the one layer within reach, so with a deeper reach it might go on.", "rev-vdW-DF2": 0.0, "r²SCAN+rVV10": 0.0, "optB88-vdW": 0.0, "RPBE": 0.0}, {"member": "SiH2I2", "note": "Any metal from the precursor by itself grows at this compound face's rates, though it would soon cover the face, so such growth may be false. The precursor's carbon has no sink in the model's main runs, so any that stays shuts the face, and limits the growth by assumption. A lack of deposition by the precursor alone, or a window's upper end, is therefore no sign that it's stable. In the other limit, if its carbon can also become graphite with no barrier, which may be too easy, the precursor alone first goes on depositing at 200 °C in rev-vdW-DF2. Only bare C atoms and chains become graphite, so any other fragments can jam the face, and delay that by over 100 K. Growth counts as self-limited at 375 to 650 °C in RPBE, though it's unlimited at a lower temperature. Only thresholds tell the two apart, so it may still rise in step with the dose.", "rev-vdW-DF2": 0.0, "r²SCAN+rVV10": 0.0, "optB88-vdW": 0.0, "RPBE": 0.0}, {"member": "SiH3CH3", "note": "Any metal from the precursor by itself grows at this compound face's rates, though it would soon cover the face, so such growth may be false. The precursor's carbon has no sink in the model's main runs, so any that stays shuts the face, and limits the growth by assumption. A lack of deposition by the precursor alone, or a window's upper end, is therefore no sign that it's stable. In the other limit, if its carbon can also become graphite with no barrier, which may be too easy, the precursor alone first goes on depositing at 200 °C in rev-vdW-DF2. Only bare C atoms and chains become graphite, so any other fragments can jam the face, and delay that by over 100 K. Growth counts as self-limited at 375 to 500 °C in RPBE, though it's unlimited at a lower temperature. Only thresholds tell the two apart, so it may still rise in step with the dose. ", "rev-vdW-DF2": 0.0, "r²SCAN+rVV10": 0.0, "optB88-vdW": 0.0, "RPBE": 0.0}, {"member": "SiH3Cl", "note": "Any metal from the precursor by itself grows at this compound face's rates, though it would soon cover the face, so such growth may be false. At 250 °C in rev-vdW-DF2 the deposit rises in step with the precursor's dose, though the precursor alone deposits almost nothing. That run has only the shared steps, and may crowd the precursor's own O, N or Si differently, so either result may be false. The precursor's carbon has no sink in the model's main runs, so any that stays shuts the face, and limits the growth by assumption. A lack of deposition by the precursor alone, or a window's upper end, is therefore no sign that it's stable. In the other limit, if its carbon can also become graphite with no barrier, which may be too easy, the precursor alone first goes on depositing at 200 °C in rev-vdW-DF2. Only bare C atoms and chains become graphite, so any other fragments can jam the face, and delay that by over 100 K. Growth counts as self-limited at 375 to 650 °C in RPBE, though it's unlimited at a lower temperature. Only thresholds tell the two apart, so it may still rise in step with the dose.", "rev-vdW-DF2": 0.0, "r²SCAN+rVV10": 0.0, "optB88-vdW": 0.0, "RPBE": 0.0}, {"member": "SiH3N(CH3)2", "note": "Any metal from the precursor by itself grows at this compound face's rates, though it would soon cover the face, so such growth may be false. At 250 °C in rev-vdW-DF2 the deposit rises in step with the precursor's dose, though the precursor alone deposits almost nothing. That run has only the shared steps, and may crowd the precursor's own O, N or Si differently, so either result may be false. The precursor's carbon has no sink in the model's main runs, so any that stays shuts the face, and limits the growth by assumption. A lack of deposition by the precursor alone, or a window's upper end, is therefore no sign that it's stable. In the other limit, if its carbon can also become graphite with no barrier, which may be too easy, the precursor alone first goes on depositing at 200 °C in rev-vdW-DF2. Only bare C atoms and chains become graphite, so any other fragments can jam the face, and delay that by over 100 K. Growth counts as self-limited at 375 to 575 °C in RPBE, though it's unlimited at a lower temperature. Only thresholds tell the two apart, so it may still rise in step with the dose. At 175 °C in r²SCAN+rVV10 the cycles don't settle, but swing, and their mean is given. Such swings need the model's uniform layer, and may not be real.", "rev-vdW-DF2": 0.0, "r²SCAN+rVV10": 0.0, "optB88-vdW": 0.0, "RPBE": 0.0}, {"member": "SiH4", "note": "Any metal from the precursor by itself grows at this compound face's rates, though it would soon cover the face, so such growth may be false. At 250 °C in rev-vdW-DF2 the deposit rises in step with the precursor's dose, though the precursor alone deposits almost nothing. That run has only the shared steps, and may crowd the precursor's own O, N or Si differently, so either result may be false. The precursor's carbon has no sink in the model's main runs, so any that stays shuts the face, and limits the growth by assumption. A lack of deposition by the precursor alone, or a window's upper end, is therefore no sign that it's stable. In the other limit, if its carbon can also become graphite with no barrier, which may be too easy, the precursor alone first goes on depositing at 200 °C in rev-vdW-DF2. Only bare C atoms and chains become graphite, so any other fragments can jam the face, and delay that by over 100 K. Growth counts as self-limited at 375 to 575 °C in RPBE, though it's unlimited at a lower temperature. Only thresholds tell the two apart, so it may still rise in step with the dose. ", "rev-vdW-DF2": 0.0, "r²SCAN+rVV10": 0.0, "optB88-vdW": 0.0, "RPBE": 0.0}, {"member": "SiH4 and then H2", "note": "Any metal from the precursor by itself grows at this compound face's rates, though it would soon cover the face, so such growth may be false. The precursor's carbon has no sink in the model's main runs, so any that stays shuts the face, and limits the growth by assumption. A lack of deposition by the precursor alone, or a window's upper end, is therefore no sign that it's stable. In the other limit, if its carbon can also become graphite with no barrier, which may be too easy, the precursor alone first goes on depositing at 200 °C in rev-vdW-DF2. Only bare C atoms and chains become graphite, so any other fragments can jam the face, and delay that by over 100 K. Growth counts as self-limited at 375 to 650 °C in RPBE, though it's unlimited at a lower temperature. Only thresholds tell the two apart, so it may still rise in step with the dose. In rev-vdW-DF2 at 325 to 400 °C a dose converts or removes nearly all of the main solid in the one layer within reach, so with a deeper reach it might go on.", "rev-vdW-DF2": 0.0, "r²SCAN+rVV10": 0.0, "optB88-vdW": 0.0, "RPBE": 0.0}, {"member": "SiHCl3 and then H2", "note": "With shared crowding, 0 K. The precursor's own deposition leaves 25 K of rev-vdW-DF2's window if its carbon can also become graphite with no barrier. At 275 °C rev-vdW-DF2 favours solid C after Co(CH2CHCH2)(CO)3, by 1.00 eV an atom; and C after SiHCl3, by 1.07 eV an atom. The model keeps such atoms on top, for another dose to remove, so a real film may be less pure, or that solid. At 300 °C in RPBE the deposit's ratio of Si to Co is over an eighth off 1, so some or all of it is another silicide or the metal, though it counts as CoSi. Any metal from the precursor by itself grows at this compound face's rates, though it would soon cover the face, so such growth may be false. The precursor's carbon has no sink in the model's main runs, so any that stays shuts the face, and limits the growth by assumption. A lack of deposition by the precursor alone, or a window's upper end, is therefore no sign that it's stable. In the other limit, if its carbon can also become graphite with no barrier, which may be too easy, the precursor alone first goes on depositing at 200 °C in rev-vdW-DF2. Only bare C atoms and chains become graphite, so any other fragments can jam the face, and delay that by over 100 K. Up to 400 °C the film is etched as CoCl2 in only some functionals (350 to 400 °C in RPBE), so that may be their error. Whether the film grows up to 400 °C in rev-vdW-DF2 is reversed if a metal atom can join or leave the film with one halogen, as at a kink. In rev-vdW-DF2 at 275 to 325 °C a dose converts or removes nearly all of the main solid in the one layer within reach, so with a deeper reach it might go on.", "r²SCAN+rVV10": 175.0, "optB88-vdW": 0.0, "RPBE": 50.0}]}]}